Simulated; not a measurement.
{"formula": "AgTi4(PO4)6", "space_group": "P-1", "property": "band gap", "method": {"name": "HSE06, without phonons or spin–orbit coupling", "program": "dft", "known_error": "We have no test on such magnets, and in our tests on 44 magnetic insulators of 3d metals HSE06 missed the measured gap by 0.7 eV on average."}, "notes": ["The least direct gap is taken within one spin.", "HSE06's band edges were sought on its k-mesh, at points where the ground state's bands lie at or near their edges, and where its own levels pointed to a narrower gap. So a place that symmetry doesn't fix is usually taken from those bands, and is only rough.", "Coordinates of k are in the reciprocal axes of the conventional cell.", "The remaining notes are on the crystal's structure and ground state.", "r²SCAN can choose the wrong magnetic order, or give one to a crystal that really has none."], "values": {"band_gap_eV": 1.21, "gap_type": "indirect", "valence_top_at": "Γ", "conduction_bottom_at": "zone-boundary point k = (0, 0, 0.5)", "least_direct_gap_eV": 1.31, "least_direct_gap_at": "near k = (0.1, −0.37, 0.52)", "sizes_of_the_largest_moments_within_atomic_spheres_μB": {"Ag": 0.53}}, "structure": {"cell": {"a": 8.446, "b": 8.483, "c": 8.655, "alpha": 89.54, "beta": 61.2, "gamma": 60.25}, "sites": [["Ag", "1a", 0, 0, 0], ["Ti", "2i", 0.2789, 0.3641, 0.0812], ["Ti", "2i", 0.2954, 0.8526, 0.5582], ["P", "2i", 0.2189, 0.5341, 0.7525], ["P", "2i", 0.2191, 0.7535, 0.2336], ["P", "2i", 0.4932, 0.969, 0.7554], ["O", "2i", 0.0108, 0.914, 0.2444], ["O", "2i", 0.0247, 0.5317, 0.7894], ["O", "2i", 0.1827, 0.7237, 0.721], ["O", "2i", 0.2074, 0.8168, 0.4069], ["O", "2i", 0.2242, 0.5715, 0.2345], ["O", "2i", 0.2499, 0.5148, 0.9122], ["O", "2i", 0.3359, 0.1962, 0.2228], ["O", "2i", 0.3428, 0.9156, 0.7528], ["O", "2i", 0.3469, 0.1541, 0.9102], ["O", "2i", 0.3792, 0.0079, 0.4326], ["O", "2i", 0.4108, 0.7325, 0.0594], ["O", "2i", 0.4244, 0.3687, 0.576]], "relaxed_in": "r²SCAN", "starting_structure": "a guess, made by putting other elements into another crystal's structure, and relaxing or resizing it with learned potentials"}, "ground_state": {"method": "r²SCAN", "program": "dft", "energy_above_hull_meV_per_atom": 12, "band_gap_eV": 0.24, "magnetic_order": "ferromagnetic", "kind_of_order_is_decided_in_this_method": false}, "notes_on_the_results": {"notes": ["Both edges belong to the minority spin.", "The remaining notes are on the crystal's structure and ground state.", "The crystal's relaxation began in space group R-3 with 35 atoms in the primitive cell, and didn't keep that symmetry."]}, "run_times": {"this_property": ["HSE06 single point with band energies, 3 runs (35 atoms, 3×3×3 k-mesh, spin-polarised): from 88 s (bands at 8 k-points) to 1.8 min (bands at 15 k-points) on 32 vCPUs (AMD EPYC), summing to 4.9 min."]}}